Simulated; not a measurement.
{"formula": "CsY2Ag3S5", "space_group": "Cmcm", "property": "effective masses", "method": {"name": "r²SCAN without spin–orbit coupling or phonons, as the bare bands' conductivity masses, averaged over each edge's carriers at 300 K", "program": "The DFT code and BoltzTraP2 26.3.1", "known_error": "In our tests against HSE06 with spin–orbit coupling, r²SCAN's mean masses were 8% off for the electrons of 12 semiconductors and 13% off for the holes of nine, which were mostly too light."}, "notes": ["A carrier's mass is the harmonic mean over directions.", "The distance to the next band is the least at one k-point, among the states within 0.1 eV of the edge.", "The remaining notes are on the crystal's structure and ground state.", "r²SCAN puts Cu's and Ag's filled d levels too high, so such a compound's gap is typically 0.6 to 1.1 eV too narrow, and can close."], "values": {"electron_mass_mₑ": 0.31, "electron_masses_by_direction_mₑ": {"along b": 0.24, "along a": 0.33, "along c": 0.42}, "electron_density_of_states_mass_mₑ": 0.31, "effective_density_of_conduction_states_at_300_K_per_cm3": 4.3e+18, "conduction_bottom_at": "Γ", "distance_to_the_next_conduction_band_eV": 0.38, "hole_mass_mₑ": 0.8, "hole_masses_by_direction_mₑ": {"along a": 0.39, "along c": 1.4, "along b": 2.1}, "hole_density_of_states_mass_mₑ": 0.95, "effective_density_of_valence_states_at_300_K_per_cm3": 2.3e+19, "valence_top_at": "Γ", "distance_to_the_next_valence_band_eV": 0.0}, "structure": {"cell": {"a": 4.116, "b": 14.976, "c": 16.985}, "sites": [["Cs", "4c", 0, 0.0648, 0.25], ["Ag", "4c", 0, 0.35, 0.25], ["Ag", "8f", 0, 0.4211, 0.5485], ["Y", "8f", 0, 0.1953, 0.596], ["S", "4c", 0, 0.7518, 0.25], ["S", "8f", 0, 0.1818, 0.0667], ["S", "8f", 0, 0.4265, 0.1139]], "relaxed_in": "r²SCAN", "starting_structure": "a guess, made by putting other elements into another crystal's structure, and relaxing or resizing it with learned potentials"}, "ground_state": {"method": "r²SCAN", "program": "dft", "energy_above_hull_meV_per_atom": 0, "magnetic_order": "none"}, "run_times": {"this_property": ["r²SCAN single point with band energies, 6 runs (22 atoms, 20 k-points): from 16 s (bands at 147 k-points) to 38 s (bands at 320 k-points) on 16 vCPUs, summing to 2.4 min.", "BoltzTraP2, band interpolation and Boltzmann transport (22 atoms, 9 bands, 339 irreducible k-points): 20 s on 4 vCPUs (Intel Xeon).", "Together these used 40 vCPU-minutes."]}}